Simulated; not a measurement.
{"material": "I4/mmm Ca₄As₂O(001) on P2₁/c Ba₃P₁₄(010)", "family": "junctions of semiconductors and insulators", "design": {"substrate": "Ba3P14", "film": "Ca4As2O", "fit": 1}, "method": "One abrupt interface between two stoichiometric slabs in vacuum, at 0 K, with the film strained to the substrate. Indices are on the axes of each space group's standard setting. Each crystal was relaxed beforehand in r²SCAN+rVV10 in VASP. The learned potential PET-MAD ranked its faces and endings, and with D3 chose the arrangement, and but for magnetic metals and some other magnets set the film's thinning and inner displacements and each slab's far face, which DFT holds as they are. r²SCAN+rVV10 in our DFT code (PAW, 480 eV, dipole correction) relaxed up to 6 Å on each side of the interface, and the same atoms of each slab alone, for up to three pairs of endings. The values are those of the pair with the highest work of separation less the cost of its two cuts, which is the potential's less what the bare slabs gain in DFT. Band edges are those of the unstrained bulk crystals in HSE06, plus any spin–orbit shift from r²SCAN in VASP, lined up by the atoms' potentials in each slab's middle, and followed to the interface along any field there.", "check_against_measurements": {"summary": "The valence offsets were compared with published measurements on 103 pairs, whatever face was measured, and the conduction offsets on 40, many of them derived from measured gaps. They were 0.91 and 0.93 eV off (root mean square). Half of the valence offsets were within 0.38 eV, but 19 missed by over 1 eV, and the worst by 3.9 eV. Sorted afterwards, those with a face that is said to be made neutral by a partly filled plane, or with a warning of a field, did no better than predicting no change, and those with a gap of over 6 eV were about 1.2 eV off. The work and the dipole are unchecked. About a fifth of the library was added after this comparison: most of its magnets, ordered alloys and semimetals, every crystal of over 24 atoms, and those with Pr, Nd or a noble gas.", "properties": {"valence offset": {"bar": "missed, with a mean error in a change of 0.92 eV, against a bar of 0.35 and 1.76 for predicting no change", "least_change_taken_as_resolved": "0.95 eV"}, "conduction offset": {"bar": "missed, with a mean error in a change of 0.70 eV, against a bar of 0.35 and 1.42 for predicting no change", "least_change_taken_as_resolved": "0.95 eV"}}}, "known_limit": "Our DFT code often warns that a k-mesh, which is shifted off Γ, lacks the crystal's symmetry. For 107 bulk crystals with that warning, the HSE06 gaps were within 0.1 eV of VASP's. Its effect on the slabs is untested.", "warnings": ["Only those faces of Ba₃P₁₄ that have small cells were tried, so it may have one of lower energy.", "Nothing tests how far the two crystals would react in time, or whether this interface could be grown. Other faces, endings or oxygen contents can give very different values."], "caution": "Some of these results are doubtful; see the notes after them.", "substrate": {"formula": "Ba3P14", "space_group": "P2_1/c", "lattice_lengths_A": [6.536, 12.994, 11.892], "face": "(010)", "cells_in_the_ending": 1, "outer_planes_before_relaxing": "P, P at 0.8 Å, P at 1.2 Å, BaP at 1.6 Å (the cut goes through a plane of P₂, and leaves it partly filled, with P)", "on_the_relaxed_bare_face": "each element's outermost atom lies at a depth of 0.0 Å for P and 2.0 Å for Ba", "hse06_gap_eV": 2.43, "r2scan_rvv10_gap_without_spin_orbit_coupling_eV": 1.98, "spin_orbit_coupling_included": true, "bare_ionisation_energy_eV": 5.96, "bare_electron_affinity_eV": 3.53}, "film": {"formula": "Ca4As2O", "space_group": "I4/mmm", "lattice_lengths_A": [4.53, 4.53, 15.358], "face": "(001)", "cells_in_the_ending": 1, "outer_planes_before_relaxing": "Ca, As at 0.5 Å, Ca₂O at 2.6 Å", "on_the_relaxed_bare_face": "each element's outermost atom lies at a depth of 0.0 Å for Ca, 0.4 Å for As and 2.4 Å for O", "note": "The lattice lengths are the unstrained crystal's, and the bare levels the strained film's.", "hse06_gap_eV": 1.86, "r2scan_rvv10_gap_without_spin_orbit_coupling_eV": 1.55, "spin_orbit_coupling_included": true, "bare_ionisation_energy_eV": 4.13, "bare_electron_affinity_eV": 2.27}, "fit": "6 cells of Ca₄As₂O(001) on 2 of Ba₃P₁₄(010), with [1-10] along [100], in 130.5 Å² and 228 atoms; the film is strained by +4.0% and +1.9% in the plane and −1.2% along its normal", "values": {"valence_offset_eV": 0.59, "conduction_offset_eV": 0.01, "work_of_separation_J_per_m2": 0.42, "shortest_distance_across_A": 2.31, "interface_dipole_eV": -1.25, "alignment": "between types I and II, as the two conduction edges are nearly level"}, "standard_errors": {}, "definitions": {"valence_offset_eV": "The film's valence edge less the substrate's.", "conduction_offset_eV": "The film's conduction edge less the substrate's.", "work_of_separation_J_per_m2": "The energy to part the interface into two relaxed slabs, with the film still strained.", "shortest_distance_across_A": "The shortest distance between an atom of the substrate and one of the film.", "interface_dipole_eV": "How far joining raises the film's levels against the substrate's, from where a common vacuum level puts them."}, "search": ["the learned potential PET-MAD, with D3's dispersion, relaxed 32 placings, and has a work of separation of 0.66 J/m² for this one", "Ba₃P₁₄ ends, before relaxing and in one cell of its face, in P, P at 0.8 Å, P at 1.2 Å, BaP at 1.6 Å (the cut goes through a plane of P₂, and leaves it partly filled, with P)", "Ca₄As₂O ends, before relaxing and in one cell of its face, in Ca, As at 0.5 Å, Ca₂O at 2.6 Å"], "other_endings": [], "bonding": "shortest distance across 2.31 Å (As–P, the film's atom first); contacts within 1.17 times their covalent radii and 0.7 Å of both atoms' shortest: As–P 0.8 per nm² at 2.31 Å, Ca–P 4.6 per nm² at 2.88–3.10 Å, As–Ba 1.5 per nm² at 3.31–3.49 Å", "structure": {"cell_A": [[6.536, 0.0, 0.0], [-0.157, 19.971, 0.0], [0.0, 0.0, 56.0]], "symbols": "P P P Ba P P P P Ba P P P P Ba P P P P P P Ba P P P P Ba P P P P Ba P P P P P P Ba P P P P Ba P P P P Ba P P P P P P Ba P P P P Ba P P P P Ba P P P P P P Ba P P P P Ba P P P P Ba P P P P P P Ba P P P P Ba P P P P Ba P P P Ca As Ca Ca O As Ca Ca As Ca Ca O As Ca Ca As Ca Ca O As Ca Ca As Ca Ca O As Ca Ca As Ca Ca O As Ca Ca As Ca Ca O As Ca Ca As Ca Ca O As Ca Ca As Ca Ca O As Ca Ca As Ca Ca O As Ca Ca As Ca Ca O As Ca Ca As Ca Ca O As Ca Ca As Ca Ca O As Ca Ca As Ca Ca O As Ca Ca As Ca Ca O As Ca Ca As Ca Ca O As Ca Ca As Ca Ca O As Ca Ca As Ca Ca O As Ca Ca As Ca Ca O As Ca", "substrate_atoms": 102, "positions_from_the_learned_potential_A": [[4.26, 3.5, 7.05], [5.75, 2.15, 7.94], [4.53, 0.36, 8.28], [4.97, 5.82, 9.06], [2.75, 3.34, 8.54], [2.94, 1.27, 9.38], [5.94, 3.01, 9.98], [3.86, 2.96, 10.55], [6.53, 0.03, 10.79], [2.52, 6.88, 10.83], [0.5, 6.82, 11.54], [3.57, 8.58, 11.83], [3.82, 6.45, 12.63], [1.34, 3.73, 12.71], [2.1, 9.51, 13.11], [0.88, 7.73, 13.52], [5.73, 1.39, 13.65], [2.42, 6.39, 14.28], [4.19, 2.74, 14.42], [5.41, 4.51, 14.82], [4.56, 8.75, 15.26], [0.59, 1.47, 15.29], [0.32, 3.59, 16.11], [3.83, 1.83, 16.39], [5.85, 1.87, 17.11], [3.23, 4.99, 17.22], [0.61, 8.12, 17.32], [2.63, 8.15, 18.04], [6.14, 6.4, 18.32], [5.87, 8.51, 19.14], [1.9, 1.24, 19.18], [1.05, 5.47, 19.61], [2.27, 7.25, 20.01], [4.04, 3.6, 20.15], [0.73, 8.59, 20.78], [5.58, 2.25, 20.92], [4.32, 0.48, 21.31], [5.11, 6.24, 21.73], [2.64, 3.56, 21.8], [2.89, 1.43, 22.61], [5.98, 3.18, 22.9], [3.96, 3.15, 23.59], [0.01, 0.05, 23.51], [2.72, 7.91, 23.51], [1.11, 6.51, 23.92], [2.82, 9.35, 25.32], [4.19, 7.6, 25.17], [1.68, 3.48, 25.73], [1.13, 8.75, 26.57], [1.13, 6.6, 26.09], [3.28, 6.11, 26.46], [4.18, 13.48, 7.05], [5.67, 12.13, 7.94], [4.45, 10.34, 8.28], [4.89, 15.81, 9.06], [2.67, 13.32, 8.54], [2.86, 11.25, 9.38], [5.86, 13.0, 9.98], [3.78, 12.94, 10.55], [6.46, 10.01, 10.79], [2.44, 16.86, 10.83], [0.42, 16.81, 11.54], [3.49, 18.57, 11.83], [3.74, 16.44, 12.63], [1.26, 13.71, 12.71], [2.03, 19.49, 13.11], [0.8, 17.72, 13.52], [5.65, 11.38, 13.65], [2.34, 16.37, 14.28], [4.11, 12.72, 14.42], [5.33, 14.5, 14.82], [4.48, 18.73, 15.26], [0.51, 11.46, 15.29], [0.24, 13.57, 16.11], [3.75, 11.82, 16.39], [5.77, 11.85, 17.11], [3.15, 14.98, 17.22], [0.53, 18.1, 17.32], [2.55, 18.14, 18.04], [6.06, 16.38, 18.32], [5.79, 18.5, 19.14], [1.82, 11.22, 19.18], [0.97, 15.46, 19.61], [2.19, 17.23, 20.01], [3.96, 13.59, 20.15], [0.65, 18.58, 20.78], [5.5, 12.24, 20.92], [4.23, 10.51, 21.42], [5.06, 16.21, 21.61], [2.57, 13.61, 21.8], [2.76, 11.51, 22.65], [5.88, 13.11, 22.93], [3.83, 13.22, 23.64], [-0.06, 9.78, 23.69], [3.01, 17.22, 24.13], [0.84, 17.07, 24.42], [3.68, 19.01, 25.3], [3.92, 16.95, 26.17], [6.07, 14.49, 25.84], [1.89, 19.86, 26.18], [0.73, 18.01, 26.38], [2.12, 16.58, 27.37], [5.79, 4.22, 48.95], [2.52, 4.21, 48.56], [0.87, 5.88, 46.49], [0.89, 2.55, 46.49], [5.79, 4.21, 46.53], [2.52, 4.21, 44.43], [5.79, 4.22, 43.9], [2.52, 4.21, 41.5], [5.79, 4.21, 40.97], [0.9, 2.55, 38.9], [0.87, 5.88, 38.9], [2.52, 4.22, 38.9], [5.78, 4.21, 36.84], [2.52, 4.22, 36.31], [5.79, 4.21, 33.91], [2.52, 4.21, 33.38], [0.86, 5.84, 31.26], [0.83, 2.58, 31.21], [5.76, 4.24, 31.51], [2.47, 4.09, 29.14], [5.26, 5.01, 28.28], [5.74, 10.88, 48.95], [2.46, 10.86, 48.56], [0.82, 12.53, 46.49], [0.84, 9.2, 46.49], [5.73, 10.87, 46.53], [2.46, 10.87, 44.43], [5.73, 10.87, 43.9], [2.47, 10.87, 41.5], [5.74, 10.87, 40.97], [0.85, 9.21, 38.9], [0.82, 12.54, 38.9], [2.47, 10.87, 38.9], [5.73, 10.87, 36.84], [2.47, 10.87, 36.31], [5.73, 10.87, 33.91], [2.47, 10.87, 33.38], [0.85, 12.48, 31.34], [0.85, 9.17, 31.41], [5.76, 10.86, 31.32], [2.51, 10.93, 29.3], [5.82, 10.63, 28.83], [2.5, 7.55, 48.95], [5.76, 7.53, 48.56], [4.11, 9.21, 46.49], [4.14, 5.88, 46.49], [2.49, 7.54, 46.53], [5.76, 7.54, 44.43], [2.49, 7.54, 43.9], [5.76, 7.54, 41.5], [2.49, 7.54, 40.97], [4.14, 5.88, 38.9], [4.11, 9.21, 38.9], [5.76, 7.54, 38.9], [2.49, 7.54, 36.84], [5.76, 7.54, 36.31], [2.49, 7.54, 33.91], [5.76, 7.54, 33.38], [4.1, 9.21, 31.41], [4.12, 5.88, 31.42], [2.48, 7.55, 31.36], [5.7, 7.64, 29.39], [2.59, 7.77, 28.8], [5.69, 17.54, 48.95], [2.41, 17.52, 48.56], [0.77, 19.19, 46.49], [0.79, 15.86, 46.49], [5.68, 17.53, 46.53], [2.41, 17.53, 44.43], [5.68, 17.53, 43.9], [2.41, 17.53, 41.5], [5.68, 17.53, 40.97], [0.79, 15.86, 38.9], [0.77, 19.19, 38.9], [2.41, 17.53, 38.9], [5.68, 17.53, 36.84], [2.41, 17.53, 36.31], [5.68, 17.53, 33.91], [2.41, 17.53, 33.38], [0.72, 19.24, 31.36], [0.76, 15.82, 31.3], [5.68, 17.52, 31.31], [2.46, 17.51, 29.44], [5.55, 17.78, 28.79], [2.44, 14.21, 48.95], [5.71, 14.19, 48.56], [4.06, 15.86, 46.49], [4.08, 12.53, 46.49], [2.44, 14.2, 46.53], [5.71, 14.2, 44.43], [2.44, 14.2, 43.9], [5.71, 14.2, 41.5], [2.44, 14.2, 40.97], [4.09, 12.54, 38.9], [4.06, 15.86, 38.9], [5.71, 14.2, 38.9], [2.44, 14.2, 36.84], [5.71, 14.2, 36.31], [2.44, 14.2, 33.91], [5.71, 14.2, 33.38], [4.1, 15.83, 31.34], [4.13, 12.5, 31.35], [2.46, 14.18, 31.26], [5.72, 14.16, 29.11], [2.53, 13.93, 28.9], [2.55, 0.89, 48.95], [5.81, 0.88, 48.56], [4.17, 2.55, 46.49], [4.03, 19.19, 46.49], [2.54, 0.89, 46.53], [5.81, 0.89, 44.43], [2.55, 0.89, 43.9], [5.81, 0.89, 41.5], [2.55, 0.89, 40.97], [4.04, 19.19, 38.9], [4.17, 2.55, 38.9], [5.81, 0.89, 38.9], [2.54, 0.89, 36.84], [5.81, 0.89, 36.31], [2.54, 0.89, 33.91], [5.81, 0.89, 33.38], [4.17, 2.61, 31.26], [4.08, 19.26, 31.43], [2.55, 0.87, 31.29], [5.79, 0.78, 29.21], [2.64, 0.87, 28.88]], "relaxed_positions_A": [[4.26, 3.5, 7.05], [5.75, 2.15, 7.94], [4.53, 0.36, 8.28], [4.97, 5.82, 9.06], [2.75, 3.34, 8.54], [2.94, 1.27, 9.38], [5.94, 3.01, 9.98], [3.86, 2.96, 10.55], [6.53, 0.03, 10.79], [2.52, 6.88, 10.83], [0.5, 6.82, 11.54], [3.57, 8.58, 11.83], [3.82, 6.45, 12.63], [1.34, 3.73, 12.71], [2.1, 9.51, 13.11], [0.88, 7.73, 13.52], [5.73, 1.39, 13.65], [2.42, 6.39, 14.28], [4.19, 2.74, 14.42], [5.41, 4.51, 14.82], [4.56, 8.75, 15.26], [0.59, 1.47, 15.29], [0.32, 3.59, 16.11], [3.83, 1.83, 16.39], [5.85, 1.87, 17.11], [3.23, 4.99, 17.22], [0.61, 8.12, 17.32], [2.63, 8.15, 18.04], [6.14, 6.4, 18.32], [5.87, 8.51, 19.14], [1.9, 1.24, 19.18], [1.05, 5.47, 19.61], [2.27, 7.25, 20.01], [4.04, 3.6, 20.15], [0.73, 8.59, 20.78], [5.58, 2.25, 20.92], [4.34, 0.47, 21.29], [5.09, 6.22, 21.75], [2.64, 3.53, 21.8], [2.93, 1.4, 22.62], [5.99, 3.18, 22.91], [3.96, 3.11, 23.6], [0.0, 0.01, 23.56], [2.7, 7.95, 23.49], [1.13, 6.53, 23.86], [2.79, 9.36, 25.34], [4.17, 7.62, 25.15], [1.73, 3.34, 25.82], [1.11, 8.72, 26.57], [1.13, 6.58, 26.03], [3.28, 6.11, 26.39], [4.18, 13.48, 7.05], [5.67, 12.13, 7.94], [4.45, 10.34, 8.28], [4.89, 15.81, 9.06], [2.67, 13.32, 8.54], [2.86, 11.25, 9.38], [5.86, 13.0, 9.98], [3.78, 12.94, 10.55], [6.46, 10.01, 10.79], [2.44, 16.86, 10.83], [0.42, 16.81, 11.54], [3.49, 18.57, 11.83], [3.74, 16.44, 12.63], [1.26, 13.71, 12.71], [2.03, 19.49, 13.11], [0.8, 17.72, 13.52], [5.65, 11.38, 13.65], [2.34, 16.37, 14.28], [4.11, 12.72, 14.42], [5.33, 14.5, 14.82], [4.48, 18.73, 15.26], [0.51, 11.46, 15.29], [0.24, 13.57, 16.11], [3.75, 11.82, 16.39], [5.77, 11.85, 17.11], [3.15, 14.98, 17.22], [0.53, 18.1, 17.32], [2.55, 18.14, 18.04], [6.06, 16.38, 18.32], [5.79, 18.5, 19.14], [1.82, 11.22, 19.18], [0.97, 15.46, 19.61], [2.19, 17.23, 20.01], [3.96, 13.59, 20.15], [0.65, 18.58, 20.78], [5.5, 12.24, 20.92], [4.23, 10.5, 21.39], [5.11, 16.19, 21.74], [2.56, 13.6, 21.79], [2.75, 11.48, 22.62], [5.84, 13.09, 22.95], [3.79, 13.18, 23.63], [-0.06, 9.8, 23.68], [2.99, 16.98, 24.2], [0.74, 17.06, 24.39], [3.68, 18.94, 24.99], [4.03, 17.09, 26.19], [6.08, 14.56, 25.93], [1.98, 19.83, 26.13], [0.78, 18.01, 26.35], [2.14, 16.49, 27.34], [5.82, 4.14, 48.97], [2.55, 4.12, 48.58], [0.9, 5.8, 46.51], [0.93, 2.47, 46.51], [5.82, 4.13, 46.56], [2.55, 4.13, 44.45], [5.82, 4.13, 43.92], [2.55, 4.13, 41.52], [5.82, 4.13, 40.99], [0.93, 2.47, 38.93], [0.9, 5.8, 38.93], [2.55, 4.13, 38.93], [5.82, 4.13, 36.87], [2.55, 4.13, 36.34], [5.82, 4.13, 33.93], [2.55, 4.13, 33.4], [0.88, 5.77, 31.27], [0.88, 2.51, 31.2], [5.81, 4.16, 31.55], [2.54, 4.04, 29.14], [5.27, 5.02, 28.18], [5.77, 10.8, 48.97], [2.5, 10.78, 48.58], [0.85, 12.45, 46.51], [0.87, 9.12, 46.51], [5.77, 10.79, 46.56], [2.5, 10.79, 44.45], [5.77, 10.79, 43.92], [2.5, 10.79, 41.52], [5.77, 10.79, 40.99], [0.88, 9.13, 38.93], [0.85, 12.45, 38.93], [2.5, 10.79, 38.93], [5.77, 10.79, 36.87], [2.5, 10.79, 36.34], [5.77, 10.79, 33.93], [2.5, 10.79, 33.4], [0.87, 12.42, 31.36], [0.88, 9.1, 31.42], [5.78, 10.78, 31.35], [2.52, 10.86, 29.32], [5.86, 10.6, 28.85], [2.53, 7.47, 48.97], [5.79, 7.45, 48.58], [4.15, 9.12, 46.51], [4.17, 5.8, 46.51], [2.52, 7.46, 46.56], [5.79, 7.46, 44.45], [2.53, 7.46, 43.92], [5.79, 7.46, 41.52], [2.53, 7.46, 40.99], [4.17, 5.8, 38.93], [4.15, 9.13, 38.93], [5.79, 7.46, 38.93], [2.52, 7.46, 36.87], [5.79, 7.46, 36.34], [2.53, 7.46, 33.93], [5.79, 7.46, 33.4], [4.14, 9.13, 31.42], [4.16, 5.8, 31.42], [2.51, 7.47, 31.37], [5.73, 7.58, 29.39], [2.62, 7.73, 28.82], [5.72, 17.46, 48.97], [2.44, 17.44, 48.58], [0.8, 19.11, 46.51], [0.82, 15.78, 46.51], [5.71, 17.45, 46.56], [2.44, 17.45, 44.45], [5.72, 17.45, 43.92], [2.45, 17.45, 41.52], [5.72, 17.45, 40.99], [0.83, 15.78, 38.93], [0.8, 19.11, 38.93], [2.45, 17.45, 38.93], [5.71, 17.45, 36.87], [2.45, 17.45, 36.34], [5.71, 17.45, 33.93], [2.45, 17.45, 33.4], [0.76, 19.16, 31.39], [0.8, 15.75, 31.35], [5.71, 17.43, 31.39], [2.46, 17.39, 29.44], [5.65, 17.67, 28.77], [2.48, 14.13, 48.97], [5.74, 14.11, 48.58], [4.09, 15.78, 46.51], [4.12, 12.45, 46.51], [2.47, 14.12, 46.56], [5.74, 14.12, 44.45], [2.47, 14.12, 43.92], [5.74, 14.12, 41.52], [2.47, 14.12, 40.99], [4.12, 12.45, 38.93], [4.09, 15.78, 38.93], [5.74, 14.12, 38.93], [2.47, 14.12, 36.87], [5.74, 14.12, 36.34], [2.47, 14.12, 33.93], [5.74, 14.12, 33.4], [4.13, 15.75, 31.37], [4.14, 12.42, 31.36], [2.48, 14.1, 31.32], [5.74, 14.06, 29.19], [2.51, 13.93, 28.91], [2.58, 0.81, 48.97], [5.84, 0.8, 48.58], [4.2, 2.47, 46.51], [4.06, 19.11, 46.51], [2.58, 0.8, 46.56], [5.84, 0.8, 44.45], [2.58, 0.81, 43.92], [5.85, 0.81, 41.52], [2.58, 0.8, 40.99], [4.07, 19.11, 38.93], [4.2, 2.47, 38.93], [5.85, 0.81, 38.93], [2.58, 0.8, 36.87], [5.85, 0.81, 36.34], [2.58, 0.81, 33.93], [5.85, 0.8, 33.4], [4.22, 2.53, 31.27], [4.12, 19.16, 31.43], [2.59, 0.79, 31.31], [5.84, 0.68, 29.28], [2.72, 0.73, 28.87]], "largest_force_eV_per_A": 0.077}, "notes_on_the_results": {"warnings": ["Ba₃P₁₄'s bare levels, and so the dipole, are those of its partly filled plane, and may be far from a real surface's. So may the line-up, where the crystals hardly bond.", "The joined cell has next to no gap in r²SCAN, so the offsets depend on how the states there are filled.", "The joined cell has rearranged, moving an atom of Ba in Ba₃P₁₄ by 1.9 Å, and another search could end elsewhere.", "The crystals have begun to react or mix, and the values include that. These atoms have lost at least half of their shortest bonds to their own crystal, and are bonded to the other: 1 Ca of Ca₄As₂O (from O to P)."]}, "run_times": ["structure search with the learned potential PET-MAD and D3 (228 atoms): 657 s on 16 vCPUs (AMD EPYC).", "r²SCAN+rVV10 potentials and edges of a bulk crystal in our DFT code, 2 runs (7 to 34 atoms): 5 to 13 s each on 16 vCPUs (AMD EPYC).", "HSE06 band edges of a bulk crystal in our DFT code (34 atoms): 10 s on 60 vCPUs (AMD EPYC).", "HSE06 band edges of a bulk crystal in our DFT code (7 atoms): 9 s on 16 vCPUs (AMD EPYC).", "r²SCAN+rVV10 relaxation of a slab in our DFT code (228 atoms): 2,070 s on 60 vCPUs (AMD EPYC).", "r²SCAN+rVV10 single point of a slab in our DFT code (228 atoms): 266 s on 60 vCPUs (Intel Xeon).", "r²SCAN+rVV10 relaxation of a slab in our DFT code, 2 runs (102 to 126 atoms): 157 to 262 s each on 16 vCPUs (AMD EPYC, Intel Xeon).", "r²SCAN+rVV10 single point of a slab in our DFT code, 2 runs (102 to 126 atoms): 95 to 231 s each on 16 vCPUs (AMD EPYC)."]}